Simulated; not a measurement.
{"material": "R-3c PrAlO₃(11-20) on P-4m2 AlInAs₂(100) [zincblende (110)]", "family": "junctions of semiconductors and insulators", "design": {"substrate": "AlInAs2", "film": "PrAlO3", "fit": 1}, "method": "One abrupt interface between two stoichiometric slabs in vacuum, at 0 K, with the film strained to the substrate. Indices are on the axes of each space group's standard setting. Each crystal was relaxed beforehand in r²SCAN+rVV10 in VASP. The learned potential PET-MAD ranked its faces and endings, and with D3 chose the arrangement, and but for magnetic metals and some other magnets set the film's thinning and inner displacements and each slab's far face, which DFT holds as they are. r²SCAN+rVV10 in our DFT code (PAW, 480 eV, dipole correction) relaxed up to 6 Å on each side of the interface, and the same atoms of each slab alone, for up to three pairs of endings. The values are those of the pair with the highest work of separation less the cost of its two cuts, which is the potential's less what the bare slabs gain in DFT. Band edges are those of the unstrained bulk crystals in HSE06, plus any spin–orbit shift from r²SCAN in VASP, lined up by the atoms' potentials in each slab's middle, and followed to the interface along any field there.", "check_against_measurements": {"summary": "The valence offsets were compared with published measurements on 103 pairs, whatever face was measured, and the conduction offsets on 40, many of them derived from measured gaps. They were 0.91 and 0.93 eV off (root mean square). Half of the valence offsets were within 0.38 eV, but 19 missed by over 1 eV, and the worst by 3.9 eV. Sorted afterwards, those with a face that is said to be made neutral by a partly filled plane, or with a warning of a field, did no better than predicting no change, and those with a gap of over 6 eV were about 1.2 eV off. The work and the dipole are unchecked. About a fifth of the library was added after this comparison: most of its magnets, ordered alloys and semimetals, every crystal of over 24 atoms, and those with Pr, Nd or a noble gas.", "properties": {"valence offset": {"bar": "missed, with a mean error in a change of 0.92 eV, against a bar of 0.35 and 1.76 for predicting no change", "least_change_taken_as_resolved": "0.95 eV"}, "conduction offset": {"bar": "missed, with a mean error in a change of 0.70 eV, against a bar of 0.35 and 1.42 for predicting no change", "least_change_taken_as_resolved": "0.95 eV"}}}, "warnings": ["Under this face, AlInAs₂'s ordered cell has planes with unlike shares of In and Al, where a random alloy's are alike. So its bare levels and the values belong to this ordering and ending, and needn't be the alloy's.", "The 4f electrons of Pr are held in the core, as for a trivalent atom, by pslibrary's PAW files with an added f projector that was set by agreement with VASP.", "AlInAs₂ is a small ordered cell, which stands for a crystal whose mixed atoms are usually disordered. Its gap and band edges may differ from a random one's by a few tenths of an eV.", "In real PrAlO₃, 4f levels can lie inside this gap, which may then be narrower by over 1 eV, with a higher valence edge, and neither code has them.", "Nothing tests how far the two crystals would react in time, or whether this interface could be grown. Other faces, endings or oxygen contents can give very different values."], "caution": "Some of these results are doubtful; see the notes after them.", "substrate": {"formula": "AlInAs2", "space_group": "P-4m2", "lattice_lengths_A": [4.14, 4.14, 5.898], "face": "(100)", "cells_in_the_ending": 1, "outer_planes_before_relaxing": "AlAs, InAs at 2.1 Å", "on_the_relaxed_bare_face": "each element's outermost atom lies at a depth of 0.0 Å for As, 0.8 Å for Al and 2.2 Å for In", "hse06_gap_eV": 1.4, "r2scan_rvv10_gap_without_spin_orbit_coupling_eV": 1.22, "spin_orbit_coupling_included": true, "bare_ionisation_energy_eV": 5.44, "bare_electron_affinity_eV": 4.05}, "film": {"formula": "PrAlO3", "space_group": "R-3c", "lattice_lengths_A": [5.335, 5.335, 12.949], "face": "(11-20)", "cells_in_the_ending": 1, "outer_planes_before_relaxing": "O₂, Pr₂Al₂O at 1.4 Å, O at 1.7 Å, O₄ at 2.8 Å (the cut goes through a plane of O₄, and leaves it partly filled, with O₂)", "on_the_relaxed_bare_face": "each element's outermost atom lies at a depth of 0.0 Å for O, 0.9 Å for Al and 1.0 Å for Pr", "note": "The lattice lengths are the unstrained crystal's, and the bare levels the strained film's.", "hse06_gap_eV": 5.44, "r2scan_rvv10_gap_without_spin_orbit_coupling_eV": 4.48, "spin_orbit_coupling_included": true, "bare_ionisation_energy_eV": 8.16, "bare_electron_affinity_eV": 2.72}, "fit": "2 cells of PrAlO₃(11-20) on 3 of AlInAs₂(100), with [2-201] along [011], in 73.3 Å² and 212 atoms; the film is strained by −4.1% and −4.2% in the plane and +2.6% along its normal", "values": {"valence_offset_eV": -3.34, "conduction_offset_eV": 0.71, "work_of_separation_J_per_m2": 1.38, "shortest_distance_across_A": 1.77, "interface_dipole_eV": -0.62, "alignment": "straddling (type I), with the lower conduction edge in AlInAs₂ and the higher valence edge in AlInAs₂"}, "standard_errors": {"work_of_separation_J_per_m2": 0.06, "valence_offset_eV": 0.09, "conduction_offset_eV": 0.09, "interface_dipole_eV": 0.07, "shortest_distance_across_A": 0.01}, "definitions": {"valence_offset_eV": "The film's valence edge less the substrate's.", "conduction_offset_eV": "The film's conduction edge less the substrate's.", "work_of_separation_J_per_m2": "The energy to part the interface into two relaxed slabs, with the film still strained.", "shortest_distance_across_A": "The shortest distance between an atom of the substrate and one of the film.", "interface_dipole_eV": "How far joining raises the film's levels against the substrate's, from where a common vacuum level puts them.", "standard_errors": "Rough allowances for tied endings, a field in a slab, charge in r²SCAN's bands or a semimetal's gap on the k-mesh. They aren't statistical, and leave out the method's own error."}, "search": ["the learned potential PET-MAD, with D3's dispersion, relaxed 48 placings of 4 pairs of endings, and has a work of separation of 1.41 J/m² for this one", "AlInAs₂ ends, before relaxing and in one cell of its face, in AlAs, InAs at 2.1 Å", "PrAlO₃ ends, before relaxing and in one cell of its face, in O₂, Pr₂Al₂O at 1.4 Å, O at 1.7 Å, O₄ at 2.8 Å (the cut goes through a plane of O₄, and leaves it partly filled, with O₂)", "AlInAs₂'s indices are on its ordered cell's axes, and its (100) is the (110) face of its parent zincblende", "the potential has no spin, and was given La in place of Pr"], "other_endings": ["in the same DFT with PrAlO₃ ending in O₂, Pr₂Al₂O at 1.2 Å, O at 1.4 Å, O₄ at 2.6 Å (the cut goes through a plane of O₄, and leaves it partly filled, with O₂), which ranks 0.02 J/m² behind: valence offset −3.51 eV, conduction offset +0.54 eV, dipole −0.75 eV and work of separation 1.27 J/m², with a bare ionisation energy of 8.20 eV for PrAlO₃ and O–Al nearest across (its joined cell's furthest atom, of Al, moved 0.58 Å)", "in the same DFT with AlInAs₂ ending in InAs, AlAs at 2.1 Å and PrAlO₃ ending in O₂, Pr₂Al₂O at 1.2 Å, O at 1.4 Å, O₄ at 2.6 Å (the cut goes through a plane of O₄, and leaves it partly filled, with O₂), which ranks 0.51 J/m² behind: valence offset −3.00 eV, conduction offset +1.05 eV, dipole −0.13 eV and work of separation 0.78 J/m², with a bare ionisation energy of 5.33 eV for AlInAs₂, a bare ionisation energy of 8.20 eV for PrAlO₃ and O–In nearest across (its joined cell's furthest atom, of In, moved 0.51 Å)", "another pair of endings ties with the first, in this ranking or in the potential's alone, so its values could have come first"], "bonding": "shortest distance across 1.77 Å (O–Al, the film's atom first); contacts within 1.17 times their covalent radii and 0.7 Å of both atoms' shortest: O–Al 4.1 per nm² at 1.77–1.85 Å, Al–As 1.4 per nm² at 2.70 Å, Pr–As 5.5 per nm² at 2.92–3.37 Å", "structure": {"cell_A": [[4.14, 5.898, 0.0], [-8.28, 5.898, 0.0], [0.0, 0.0, 57.6]], "symbols": "In As Al As In As Al As In As Al As In As Al As In As Al As In As Al As In As Al As In As Al As In As Al As In As Al As In As Al As In As Al As In As Al As In As Al As In As Al As In As Al As In As Al As In As Al As O O O Pr Pr Al Al O O O O O O Pr Pr Al Al O O O O O O Pr Pr Al Al O O O O O O Pr Pr Al Al O O O O O O Pr Pr Al Al O O O O O O Pr Pr Al Al O O O O O O Pr Pr Al Al O O O O O O Pr Pr Al Al O O O O O O Pr Pr Al Al O O O O O O Pr Pr Al Al O O O O O O Pr Pr Al Al O O O O O O Pr Pr Al Al O O O O O O Pr Pr Al Al O O O O O O Pr Pr Al Al O O O", "substrate_atoms": 72, "positions_from_the_learned_potential_A": [[-4.14, 5.46, 7.83], [-2.07, 9.97, 7.18], [-2.07, 8.85, 9.36], [-4.14, 7.5, 9.43], [-4.14, 5.88, 11.52], [-2.07, 10.16, 11.48], [-2.07, 8.85, 13.57], [-4.14, 7.5, 13.57], [-4.14, 5.9, 15.64], [-2.07, 10.2, 15.64], [-2.07, 8.85, 17.71], [-4.14, 7.5, 17.71], [-4.14, 5.9, 19.78], [-2.07, 10.2, 19.78], [-2.07, 8.85, 21.85], [-4.14, 7.5, 21.85], [-4.14, 5.9, 23.92], [-2.07, 10.2, 23.92], [-2.07, 8.81, 25.96], [-4.18, 7.52, 25.98], [-4.17, 5.83, 27.96], [-2.15, 10.19, 27.99], [-2.16, 8.68, 29.91], [-4.09, 7.09, 30.21], [-4.14, 11.36, 7.83], [2.07, 4.08, 7.18], [-6.21, 8.85, 9.36], [0.0, 1.6, 9.43], [-4.14, 11.78, 11.52], [2.07, 4.27, 11.48], [2.07, 2.95, 13.57], [0.0, 1.6, 13.57], [0.0, 0.0, 15.64], [2.07, 4.3, 15.64], [2.07, 2.95, 17.71], [0.0, 1.6, 17.71], [0.0, 0.0, 19.78], [2.07, 4.3, 19.78], [2.07, 2.95, 21.85], [0.0, 1.6, 21.85], [0.0, 0.0, 23.92], [2.07, 4.3, 23.92], [2.04, 2.97, 26.01], [0.0, 1.6, 25.93], [4.02, 5.86, 27.97], [2.07, 4.19, 28.17], [-6.24, 8.31, 29.97], [-0.26, 1.74, 29.78], [-0.0, 5.46, 7.83], [-2.07, 4.08, 7.18], [-2.07, 2.95, 9.36], [0.0, 7.5, 9.43], [0.0, 5.88, 11.52], [-2.07, 4.27, 11.48], [-2.07, 2.95, 13.57], [0.0, 7.5, 13.57], [-0.0, 5.9, 15.64], [-2.07, 4.3, 15.64], [-2.07, 2.95, 17.71], [0.0, 7.5, 17.71], [-0.0, 5.9, 19.78], [-2.07, 4.3, 19.78], [-2.07, 2.95, 21.85], [0.0, 7.5, 21.85], [-0.0, 5.9, 23.92], [-2.07, 4.3, 23.92], [-2.04, 2.96, 25.97], [0.04, 7.5, 26.04], [0.13, 5.98, 28.22], [-2.01, 4.46, 27.89], [-2.04, 3.38, 30.05], [0.13, 7.67, 30.32], [-2.4, 5.07, 50.42], [-0.27, 8.1, 50.39], [0.08, 5.58, 49.68], [-2.13, 7.14, 49.51], [-4.18, 4.19, 49.32], [-1.2, 4.33, 49.25], [0.83, 7.21, 49.24], [-2.01, 2.65, 49.36], [-2.19, 9.27, 48.02], [-2.05, 5.06, 47.85], [-4.16, 6.53, 47.97], [-0.09, 7.77, 47.8], [-4.21, 4.22, 46.75], [-2.14, 2.75, 46.57], [-0.07, 5.68, 46.48], [-1.13, 8.65, 46.56], [-3.18, 5.7, 46.56], [-2.17, 7.19, 46.32], [-2.21, 4.83, 45.19], [-2.11, 9.54, 45.23], [-0.05, 8.05, 45.1], [-4.28, 6.31, 45.14], [-0.08, 5.7, 44.03], [-2.15, 7.17, 43.83], [-4.22, 4.22, 43.76], [-1.11, 4.22, 43.79], [0.96, 7.17, 43.79], [-2.15, 2.75, 43.56], [-2.15, 9.21, 42.52], [-2.14, 5.13, 42.52], [-4.21, 6.6, 42.33], [-0.09, 7.74, 42.33], [-4.22, 4.22, 41.29], [-2.15, 2.75, 41.09], [-0.08, 5.7, 41.03], [-1.11, 8.65, 41.06], [-3.18, 5.7, 41.06], [-2.15, 7.17, 40.82], [-2.15, 4.79, 39.78], [-2.14, 9.55, 39.78], [-0.07, 8.08, 39.6], [-4.22, 6.26, 39.6], [-0.08, 5.7, 38.55], [-2.15, 7.17, 38.35], [-4.22, 4.22, 38.29], [-1.11, 4.22, 38.32], [0.96, 7.17, 38.32], [-2.15, 2.75, 38.09], [-2.18, 9.24, 36.99], [-2.1, 5.1, 36.97], [-4.17, 6.58, 36.86], [-0.11, 7.76, 36.84], [-4.2, 4.21, 35.77], [-2.14, 2.74, 35.61], [-0.09, 5.67, 35.57], [-1.12, 8.66, 35.52], [-3.19, 5.69, 35.53], [-2.13, 7.16, 35.31], [-2.2, 4.82, 34.2], [-2.08, 9.53, 34.21], [-0.1, 8.07, 34.01], [-4.2, 6.26, 34.01], [-0.03, 5.63, 32.85], [-2.17, 7.18, 32.8], [-4.28, 4.29, 32.53], [-1.18, 4.18, 32.89], [0.93, 7.17, 32.89], [-6.23, 5.75, 32.62], [-2.03, 4.66, 31.35], [-2.12, 9.31, 31.57], [-6.54, 8.02, 50.42], [-4.41, 11.05, 50.39], [-4.06, 8.53, 49.68], [2.01, 4.19, 49.51], [-0.04, 1.24, 49.32], [-5.34, 7.28, 49.25], [-3.31, 10.16, 49.24], [-6.15, 5.6, 49.36], [1.95, 6.32, 48.02], [-6.19, 8.01, 47.85], [-0.02, 3.58, 47.97], [-4.23, 10.72, 47.8], [-0.07, 1.27, 46.75], [-6.28, 5.7, 46.57], [-4.21, 8.63, 46.48], [3.01, 5.71, 46.56], [0.96, 2.75, 46.56], [1.97, 4.24, 46.32], [-6.35, 7.78, 45.19], [2.03, 6.59, 45.23], [-4.19, 11.0, 45.1], [-0.14, 3.36, 45.14], [-4.22, 8.65, 44.03], [1.99, 4.22, 43.83], [-0.08, 1.27, 43.76], [-5.25, 7.17, 43.79], [-3.18, 10.12, 43.79], [-6.29, 5.7, 43.56], [1.99, 6.26, 42.52], [-6.28, 8.08, 42.52], [-0.07, 3.66, 42.33], [-4.22, 10.69, 42.33], [-0.08, 1.27, 41.29], [-6.29, 5.7, 41.09], [-4.22, 8.64, 41.03], [3.03, 5.7, 41.06], [0.96, 2.75, 41.06], [1.99, 4.22, 40.82], [-6.29, 7.74, 39.78], [2.0, 6.61, 39.78], [-4.21, 11.03, 39.6], [-0.09, 3.31, 39.6], [-4.22, 8.65, 38.55], [1.99, 4.22, 38.35], [-0.08, 1.27, 38.29], [-5.25, 7.17, 38.32], [-3.18, 10.12, 38.32], [-6.29, 5.7, 38.09], [1.94, 6.32, 37.0], [-6.26, 8.04, 37.03], [-0.06, 3.63, 36.89], [-4.25, 10.74, 36.94], [-0.1, 1.29, 35.79], [-6.29, 5.68, 35.59], [-4.19, 8.67, 35.57], [3.04, 5.7, 35.62], [0.96, 2.74, 35.6], [1.99, 4.23, 35.47], [-6.28, 7.79, 34.35], [1.99, 6.5, 34.25], [-4.14, 10.95, 34.29], [-0.1, 3.38, 34.13], [-4.14, 8.59, 33.08], [2.07, 4.26, 33.02], [-0.02, 1.18, 32.68], [-5.32, 7.25, 32.89], [-3.22, 10.16, 32.76], [-2.03, 2.56, 32.61], [-6.4, 8.28, 31.76], [-4.55, 10.9, 31.76]], "relaxed_positions_A": [[-4.14, 5.46, 7.83], [-2.07, 9.97, 7.18], [-2.07, 8.85, 9.36], [-4.14, 7.5, 9.43], [-4.14, 5.88, 11.52], [-2.07, 10.16, 11.48], [-2.07, 8.85, 13.57], [-4.14, 7.5, 13.57], [-4.14, 5.9, 15.64], [-2.07, 10.2, 15.64], [-2.07, 8.85, 17.71], [-4.14, 7.5, 17.71], [-4.14, 5.9, 19.78], [-2.07, 10.2, 19.78], [-2.07, 8.85, 21.85], [-4.14, 7.5, 21.85], [-4.14, 5.9, 23.92], [-2.07, 10.2, 23.92], [-2.08, 8.82, 25.97], [-4.19, 7.52, 25.98], [-4.17, 5.81, 27.94], [-2.16, 10.19, 28.01], [-2.16, 8.68, 29.91], [-4.09, 7.09, 30.2], [-4.14, 11.36, 7.83], [2.07, 4.08, 7.18], [-6.21, 8.85, 9.36], [0.0, 1.6, 9.43], [-4.14, 11.78, 11.52], [2.07, 4.27, 11.48], [2.07, 2.95, 13.57], [0.0, 1.6, 13.57], [0.0, 0.0, 15.64], [2.07, 4.3, 15.64], [2.07, 2.95, 17.71], [0.0, 1.6, 17.71], [0.0, 0.0, 19.78], [2.07, 4.3, 19.78], [2.07, 2.95, 21.85], [0.0, 1.6, 21.85], [0.0, 0.0, 23.92], [2.07, 4.3, 23.92], [2.03, 2.98, 26.01], [0.0, 1.58, 25.95], [4.01, 5.88, 28.01], [2.06, 4.2, 28.17], [-6.22, 8.33, 29.98], [-0.27, 1.8, 29.81], [-0.0, 5.46, 7.83], [-2.07, 4.08, 7.18], [-2.07, 2.95, 9.36], [0.0, 7.5, 9.43], [0.0, 5.88, 11.52], [-2.07, 4.27, 11.48], [-2.07, 2.95, 13.57], [0.0, 7.5, 13.57], [0.0, 5.9, 15.64], [-2.07, 4.3, 15.64], [-2.07, 2.95, 17.71], [0.0, 7.5, 17.71], [0.0, 5.9, 19.78], [-2.07, 4.3, 19.78], [-2.07, 2.95, 21.85], [0.0, 7.5, 21.85], [0.0, 5.9, 23.92], [-2.07, 4.3, 23.92], [-2.03, 2.95, 25.97], [0.03, 7.5, 26.05], [0.1, 5.96, 28.2], [-2.02, 4.43, 27.93], [-2.07, 3.41, 30.14], [0.12, 7.66, 30.33], [-2.39, 5.06, 50.38], [-0.25, 8.09, 50.36], [0.1, 5.56, 49.65], [-2.11, 7.12, 49.48], [-4.17, 4.18, 49.28], [-1.18, 4.32, 49.21], [0.85, 7.2, 49.2], [-1.99, 2.64, 49.32], [-2.18, 9.26, 47.99], [-2.03, 5.04, 47.81], [-4.15, 6.52, 47.93], [-0.08, 7.76, 47.77], [-4.2, 4.21, 46.71], [-2.12, 2.73, 46.53], [-0.05, 5.67, 46.45], [-1.11, 8.64, 46.52], [-3.17, 5.69, 46.52], [-2.15, 7.17, 46.29], [-2.19, 4.82, 45.15], [-2.09, 9.52, 45.19], [-0.03, 8.03, 45.06], [-4.26, 6.3, 45.1], [-0.06, 5.68, 43.99], [-2.13, 7.16, 43.79], [-4.2, 4.21, 43.73], [-1.09, 4.21, 43.76], [0.98, 7.16, 43.76], [-2.13, 2.74, 43.52], [-2.14, 9.2, 42.48], [-2.12, 5.12, 42.48], [-4.19, 6.59, 42.3], [-0.07, 7.72, 42.3], [-4.2, 4.21, 41.25], [-2.13, 2.73, 41.05], [-0.06, 5.68, 40.99], [-1.09, 8.63, 41.02], [-3.16, 5.68, 41.02], [-2.13, 7.16, 40.79], [-2.14, 4.78, 39.74], [-2.12, 9.54, 39.74], [-0.05, 8.07, 39.56], [-4.21, 6.25, 39.56], [-0.06, 5.68, 38.52], [-2.13, 7.16, 38.32], [-4.2, 4.21, 38.25], [-1.09, 4.21, 38.28], [0.98, 7.16, 38.28], [-2.13, 2.74, 38.05], [-2.16, 9.19, 36.98], [-2.09, 5.12, 36.97], [-4.16, 6.6, 36.81], [-0.09, 7.72, 36.79], [-4.18, 4.2, 35.8], [-2.13, 2.72, 35.58], [-0.07, 5.66, 35.54], [-1.1, 8.65, 35.49], [-3.17, 5.68, 35.51], [-2.12, 7.15, 35.22], [-2.18, 4.77, 34.23], [-2.07, 9.56, 34.23], [-0.06, 8.1, 33.97], [-4.2, 6.21, 33.99], [0.0, 5.6, 32.9], [-2.16, 7.13, 32.74], [-4.3, 4.27, 32.56], [-1.18, 4.16, 32.89], [0.94, 7.18, 32.85], [-6.23, 5.73, 32.59], [-2.08, 4.75, 31.42], [-2.12, 9.27, 31.57], [-6.53, 8.01, 50.38], [-4.39, 11.04, 50.36], [-4.04, 8.51, 49.65], [2.03, 4.18, 49.48], [-0.03, 1.23, 49.28], [-5.32, 7.26, 49.21], [-3.29, 10.14, 49.2], [-6.13, 5.59, 49.32], [1.96, 6.31, 47.99], [-6.17, 7.99, 47.81], [-0.01, 3.57, 47.93], [-4.22, 10.71, 47.77], [-0.06, 1.26, 46.71], [-6.26, 5.68, 46.53], [-4.19, 8.62, 46.45], [3.03, 5.69, 46.52], [0.97, 2.74, 46.52], [1.99, 4.23, 46.29], [-6.33, 7.77, 45.15], [2.05, 6.57, 45.19], [-4.17, 10.98, 45.06], [-0.12, 3.35, 45.1], [-4.2, 8.63, 43.99], [2.01, 4.21, 43.79], [-0.06, 1.26, 43.73], [-5.23, 7.16, 43.76], [-3.16, 10.11, 43.76], [-6.27, 5.68, 43.52], [2.0, 6.25, 42.48], [-6.26, 8.07, 42.48], [-0.05, 3.64, 42.3], [-4.21, 10.67, 42.3], [-0.06, 1.26, 41.25], [-6.27, 5.68, 41.05], [-4.2, 8.63, 40.99], [3.05, 5.68, 41.02], [0.98, 2.73, 41.02], [2.01, 4.21, 40.79], [-6.28, 7.72, 39.74], [2.02, 6.59, 39.74], [-4.19, 11.01, 39.56], [-0.07, 3.3, 39.56], [-4.2, 8.63, 38.52], [2.01, 4.21, 38.32], [-0.06, 1.26, 38.25], [-5.23, 7.16, 38.28], [-3.16, 10.11, 38.28], [-6.27, 5.68, 38.05], [1.96, 6.28, 36.99], [-6.26, 8.06, 37.03], [-0.05, 3.64, 36.84], [-4.24, 10.7, 36.89], [-0.08, 1.28, 35.82], [-6.27, 5.67, 35.55], [-4.17, 8.66, 35.54], [3.06, 5.69, 35.59], [0.97, 2.72, 35.58], [2.0, 4.22, 35.41], [-6.26, 7.76, 34.34], [2.01, 6.54, 34.22], [-4.13, 10.96, 34.26], [-0.11, 3.31, 34.1], [-4.12, 8.58, 33.11], [2.08, 4.25, 33.02], [0.0, 1.17, 32.65], [-5.3, 7.24, 32.87], [-3.22, 10.15, 32.74], [-2.01, 2.56, 32.5], [-6.39, 8.28, 31.76], [-4.55, 10.87, 31.72]], "largest_force_eV_per_A": 0.022}, "notes_on_the_results": {"warnings": ["In the slab of PrAlO₃, the elements' potentials have shifted from the bulk's by amounts that differ by 0.38 eV, and their mean places its edges.", "PrAlO₃'s bare levels, and so the dipole, are those of its partly filled plane, and may be far from a real surface's. So may the line-up, where the crystals hardly bond.", "The joined cell has rearranged, moving an atom of O in PrAlO₃ by 2.6 Å, and another search could end elsewhere.", "Alone, the slab of PrAlO₃ has rearranged, moving an atom of O by 2.3 Å, much as in the joined cell. Its bare levels are that slab's, and the work is measured against it."]}, "run_times": ["structure search with the learned potential PET-MAD and D3 (212 atoms): 831 s on 16 vCPUs (AMD EPYC).", "r²SCAN+rVV10 potentials and edges of a bulk crystal in our DFT code, 2 runs (4 to 10 atoms): 4 to 10 s each on 16 vCPUs (AMD EPYC).", "HSE06 band edges of a bulk crystal in our DFT code (4 atoms): 7 s on 16 vCPUs (AMD EPYC).", "HSE06 band edges of a bulk crystal in our DFT code (10 atoms): 59 s on 16 vCPUs (AMD EPYC).", "r²SCAN+rVV10 relaxation of a slab in our DFT code, 7 runs (72 to 212 atoms): 29 to 1,078 s each on 16 vCPUs (AMD EPYC, Intel Xeon).", "r²SCAN+rVV10 single point of a slab in our DFT code, 7 runs (72 to 212 atoms): 61 to 483 s each on 16 vCPUs (AMD EPYC, Intel Xeon)."]}